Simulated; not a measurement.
{"subject": "a clean grain boundary", "material": "NiSi (MnP type)", "boundary": "(021) twin boundary", "method": "Plane-wave PAW DFT in our DFT code, at 0 K, without vibrations or spin–orbit coupling. The cell is a periodic bicrystal of 128 atoms, with two equivalent boundaries about 13 Å apart. r²SCAN relaxed its atoms (to 0.01 eV/Å, from a shaken start in place of the program's test for saddles) and its third vector, with the other two held at r²SCAN's bulk lattice. The boundary's energy is the bicrystal's excess over the perfect crystal, on the same k-points in the plane. The work of separation is the energy to part one boundary into two faces in the same repeat, so it has no plastic work and no larger reconstruction. The faces are as the cut leaves them, and may keep part of the boundary. They may also be rough, or rebuild within that repeat as they relax. r²SCAN relaxed the faces on a coarser mesh, and their energy is on the bicrystal's. The values in PBEsol and RPBE are single points on r²SCAN's structures, scaled evenly to each method's own bulk volume. The bicrystal's mesh has 56 k-points, a Gaussian smearing of 0.15 eV is extrapolated to none, and the smooth cutoff's middle is 480 eV in r²SCAN, 450 eV in PBEsol and 450 eV in RPBE. The search for lower electronic states was on for these energies.", "search": "Potentials only proposed the structures. 4,011 trials, many with annealing, varied the grains' slide and the boundary's number of atoms, in one coincidence cell alone, at the crystal's own composition. Most ran on the learned potential NEP89, and the learned potential PET-MAD ranked the best. The first two searches, which were independent, did not end on the same energy. r²SCAN relaxed 3 candidates, and this is the lowest that ended soundly, or the simplest within 0.003 J/m² plus 0.7% of it. The cut is the weaker in r²SCAN of the two weakest that the potential found in 924 trials, in the boundary's own repeat and a larger one. It tried flat and wavy cuts, and others from annealing which side each atom goes to, on a fitted count of broken bonds.", "lab_check": "Our energies of conducting compounds' boundaries have no lab check, as we found no usable measurement.", "our_tests": "These are of samples from all our crystals. Of 62 boundaries searched again, about three times as long and from other seeds, 4 fell by 3 to 5% in energy and no other by over 1%. In 30, grains 1.7 times as thick changed the energy by 1.3% on average (at most 6.5%), and the excess volume by 0.03 Å (10% of its mean). Relaxing 13 again, with no symmetry and the program's own tolerances and test for saddles, left 12 within 0.5%, while one grain of the other transformed. On six, VASP's r²SCAN was within 3% of our DFT code's in the work of separation, and in the energy within 4%, or 0.003 J/m² for a twin of 0.02.", "doubts": ["Its work of separation is an upper bound, as a larger repeat or a further search may find a weaker cut."], "geometry": {"relation": "The upper grain is the lower one turned by 180° about the boundary's normal.", "disorientation_deg": 34, "lower_grain's_directions": {"x": "[100]", "y": "[01-2]"}, "r²SCAN_lattice_constants_A": [5.111, 3.345, 5.569], "space_group": "Pnma", "in_series": ["twins by 180° about the boundary's normal"]}, "boundary_energy_J_m2": {"r²SCAN": 1.209, "PBEsol": 1.197, "RPBE": 1.045}, "work_of_separation_J_m2": {"r²SCAN": 2.86, "PBEsol": 3.16, "RPBE": 2.26}, "agreement": "The methods agree on the sign of the boundary's energy, and span 14% of r²SCAN's value. The methods agree on the sign of the work of separation, and span 31% of r²SCAN's value.", "r²SCAN_plain_faces": {"about": "r²SCAN relaxed the perfect crystal's slab, 14 Å thick or more and in its smallest repeat, at the flat cut on this plane that the potential found weakest. Where the grains' planes differ, it's the mean of their two slabs. The work to those faces is the work of that cleaving less the boundary's energy.", "work_of_cleaving_the_perfect_crystal_J_m2": 4.13, "work_of_separation_to_those_faces_J_m2": 2.92}, "r²SCAN_form": {"about": "A bond joins unlike atoms within 2.94 Å, so any between like atoms go uncounted. An atom is disturbed if its nearest shells, of twelve or more atoms, lie, as a root mean square, over a tenth of the shortest bond from their places in either grain. A hole's radius is the distance from its middle to the nearest nucleus. Counts are for one boundary.", "excess_volume_A3_per_A2": 0.02, "repeat_in_coincidence_cells": 1, "repeat's_area_A2": 59.4, "the_boundary's_plane_is": "a glide plane", "disturbed_atoms_per_nm2": 57.2, "net_bonds_missing_per_nm2": 3.4, "bonds_cut_in_separation_per_nm2": 35.3, "shortest_distances_A": {"bicrystal": {"Ni–Ni": 2.51, "Ni–Si": 2.21, "Si–Si": 2.45}, "bulk": {"Ni–Ni": 2.64, "Ni–Si": 2.26, "Si–Si": 2.65}}, "roomiest_hole's_radius_A": {"bicrystal": 2.06, "bulk": 1.93}}, "r²SCAN_sites": {"about": "The 12 most disturbed of the boundary's unlike sites, and then the bulk's.", "columns": ["element", "height_over_the_boundary_A", "in_each_repeat", "bonds", "shortest_bond_A", "mean_bond_A", "voronoi_volume_A3", "bader_charge_e"], "rows": [["Si", 0.82, 2, 5, 2.26, 2.39, 13.2, 0.36], ["Si", 0.56, 2, 6, 2.27, 2.42, 11.8, 0.41], ["Ni", 0.54, 2, 6, 2.22, 2.33, 11.4, -0.59], ["Si", 0.89, 2, 6, 2.22, 2.28, 11.3, 0.64], ["Ni", 0.77, 2, 7, 2.32, 2.43, 12.0, -0.33], ["Ni", 0.64, 2, 5, 2.21, 2.28, 11.9, -0.5], ["Si", 0.81, 2, 6, 2.21, 2.39, 12.2, 0.41], ["Ni", 2.04, 2, 6, 2.26, 2.31, 11.1, -0.6], ["Ni", 1.24, 2, 7, 2.25, 2.44, 11.4, -0.55], ["Si", 2.33, 2, 6, 2.25, 2.3, 11.9, 0.58], ["Ni", 2.21, 2, 5, 2.25, 2.29, 12.1, -0.44], ["Si", 1.89, 2, 6, 2.25, 2.32, 11.7, 0.44], ["Ni", "bulk", null, 6, 2.26, 2.34, 11.5, -0.53], ["Si", "bulk", null, 6, 2.26, 2.34, 12.3, 0.53]]}, "r²SCAN_other_forms": [{"repeat_in_coincidence_cells": 1, "boundary_energy_J_m2": 1.221, "excess_volume_A3_per_A2": 0.05}, {"repeat_in_coincidence_cells": 1, "boundary_energy_J_m2": 1.31, "excess_volume_A3_per_A2": 0.08}], "r²SCAN_structure": {"about": "The relaxed bicrystal, in Cartesian Å. One boundary lies at z = 12.83, and the other at about 0.", "cell": [[5.111, 0.0, 0.0], [0.0, 11.629, 0.0], [0.0, 0.0, 25.659]], "atoms": ["Ni 5.10 3.12 0.54", "Si 3.33 9.91 0.56", "Ni 2.55 2.32 0.64", "Ni 2.62 5.93 0.77", "Si 4.25 0.92 0.81", "Si 1.02 10.75 0.82", "Si 0.95 7.54 0.89", "Ni 0.02 5.53 1.24", "Si 3.44 4.03 1.89", "Ni 5.00 9.21 2.04", "Ni 2.50 8.59 2.21", "Si 0.99 2.19 2.33", "Si 4.11 7.07 2.57", "Ni 2.66 0.74 2.72", "Ni 0.08 0.09 2.77", "Si 1.64 5.38 2.97", "Si 3.47 10.32 3.38", "Ni 5.10 3.89 3.52", "Ni 2.53 3.25 3.78", "Si 0.90 8.43 3.91", "Si 4.21 1.74 4.11", "Ni 2.59 6.98 4.35", "Ni 0.04 6.34 4.55", "Si 1.62 11.61 4.61", "Si 3.47 4.93 4.99", "Ni 5.07 10.16 5.11", "Ni 2.51 9.48 5.29", "Si 0.91 3.11 5.48", "Si 4.18 8.04 5.76", "Ni 2.60 1.66 5.89", "Ni 0.04 1.02 6.10", "Si 1.65 6.25 6.32", "Si 3.46 11.20 6.51", "Ni 5.07 4.80 6.73", "Ni 2.51 4.15 6.94", "Si 0.93 9.40 7.07", "Si 4.21 2.70 7.35", "Ni 2.60 7.96 7.54", "Ni 0.04 7.29 7.72", "Si 1.64 0.89 7.84", "Si 3.49 5.83 8.22", "Ni 5.07 11.10 8.28", "Ni 2.53 10.46 8.48", "Si 0.90 4.08 8.72", "Si 4.22 9.02 8.92", "Ni 2.58 2.56 9.04", "Ni 0.02 1.92 9.31", "Si 1.64 7.12 9.44", "Si 3.47 0.44 9.85", "Ni 5.03 5.72 10.06", "Ni 2.45 5.08 10.11", "Si 1.00 10.37 10.26", "Si 4.12 3.63 10.50", "Ni 2.61 8.85 10.62", "Ni 0.11 8.23 10.79", "Si 1.67 1.78 10.94", "Ni 5.09 0.29 11.59", "Si 4.16 9.90 11.94", "Si 4.09 6.70 12.01", "Si 0.86 4.89 12.02", "Ni 2.49 11.51 12.06", "Ni 2.56 3.50 12.19", "Si 1.78 7.53 12.27", "Ni 0.01 2.69 12.29", "Ni 0.01 8.51 13.37", "Si 1.78 1.72 13.39", "Ni 2.56 9.31 13.47", "Ni 2.49 5.70 13.60", "Si 0.86 10.70 13.64", "Si 4.09 0.88 13.65", "Si 4.16 4.09 13.72", "Ni 5.09 6.10 14.07", "Si 1.67 7.60 14.71", "Ni 0.11 2.42 14.87", "Ni 2.61 3.04 15.04", "Si 4.12 9.44 15.16", "Si 1.00 4.56 15.40", "Ni 2.45 10.89 15.55", "Ni 5.03 11.54 15.60", "Si 3.47 6.25 15.80", "Si 1.64 1.31 16.21", "Ni 0.02 7.74 16.35", "Ni 2.58 8.37 16.61", "Si 4.22 3.20 16.74", "Si 0.90 9.89 16.94", "Ni 2.53 4.65 17.17", "Ni 5.07 5.29 17.38", "Si 3.49 0.02 17.44", "Si 1.64 6.70 17.82", "Ni 0.04 1.47 17.94", "Ni 2.60 2.14 18.12", "Si 4.21 8.52 18.31", "Si 0.93 3.59 18.59", "Ni 2.51 9.97 18.72", "Ni 5.07 10.61 18.93", "Si 3.46 5.38 19.15", "Si 1.65 0.43 19.34", "Ni 0.04 6.83 19.56", "Ni 2.60 7.48 19.77", "Si 4.18 2.22 19.90", "Si 0.91 8.93 20.18", "Ni 2.51 3.67 20.37", "Ni 5.07 4.34 20.55", "Si 3.47 10.74 20.67", "Si 1.62 5.80 21.05", "Ni 0.04 0.53 21.11", "Ni 2.59 1.16 21.31", "Si 4.21 7.55 21.55", "Si 0.90 2.61 21.75", "Ni 2.53 9.07 21.87", "Ni 5.10 9.70 22.14", "Si 3.47 4.51 22.27", "Si 1.64 11.19 22.68", "Ni 0.08 5.91 22.89", "Ni 2.66 6.55 22.93", "Si 4.11 1.25 23.09", "Si 0.99 8.00 23.33", "Ni 2.50 2.78 23.45", "Ni 5.00 3.40 23.62", "Si 3.44 9.85 23.77", "Ni 0.02 11.34 24.42", "Si 0.95 1.73 24.77", "Si 1.02 4.93 24.84", "Si 4.25 6.74 24.85", "Ni 2.62 0.12 24.89", "Ni 2.55 8.13 25.02", "Si 3.33 4.10 25.10", "Ni 5.10 8.94 25.11"]}, "run_times": ["search for the boundary's low forms, on the learned potential NEP89 (in LAMMPS) and the learned potential PET-MAD, 4 runs: 1,539 to 1,977 s each on 16 vCPUs (AMD EPYC).", "r²SCAN relaxation of the bulk, in our DFT code (8 atoms): 140 s on 16 vCPUs (AMD EPYC).", "r²SCAN relaxation of one form of the boundary, with single points of it and of the perfect crystal, in our DFT code, 3 runs (120 to 128 atoms): 229 to 610 s each on 16 vCPUs (AMD EPYC, Intel Xeon).", "r²SCAN single points of the bicrystal and the perfect crystal, in our DFT code, 3 runs (120 to 128 atoms): 476 to 805 s each on 32 vCPUs (AMD EPYC).", "search for the weakest cut, on the learned potential PET-MAD, 2 runs (128 to 256 atoms): 248 to 319 s each on 16 vCPUs (AMD EPYC, Intel Xeon).", "r²SCAN relaxation and single point of the cleaved cell, in our DFT code, 2 runs (128 atoms): 1,056 to 1,108 s each on 32 vCPUs (AMD EPYC, Intel Xeon).", "search for the weakest cut, by annealing on broken bonds and then on the learned potential PET-MAD, 2 runs (128 to 256 atoms): 753 to 973 s each on 16 vCPUs (AMD EPYC, Intel Xeon).", "r²SCAN relaxation and single point of the cleaved cell, in our DFT code, 3 runs (72 to 128 atoms): 31 to 97 s each on one H100.", "PBEsol relaxation of the bulk, in our DFT code (8 atoms): 64 s on 16 vCPUs (AMD EPYC).", "PBEsol single points of the bicrystal and the perfect crystal, in our DFT code (128 atoms): 374 s on 16 vCPUs (AMD EPYC).", "PBEsol single point of the cleaved cell, in our DFT code (128 atoms): 37 s on one H100.", "RPBE relaxation of the bulk, in our DFT code (8 atoms): 64 s on 16 vCPUs (AMD EPYC).", "RPBE single points of the bicrystal and the perfect crystal, in our DFT code (128 atoms): 541 s on 16 vCPUs (AMD EPYC).", "RPBE single point of the cleaved cell, in our DFT code (128 atoms): 30 s on one H100.", "search for the perfect crystal's weakest flat cut, on the learned potential PET-MAD (72 atoms): 55 s on 8 vCPUs (AMD EPYC)."]}